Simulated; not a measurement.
{"formula": "Ti5Ga3S", "space_group": "P6_3/mcm", "property": "orbital make-up of the electronic states", "method": {"name": "r²SCAN, with Löwdin's projections of the states", "program": "our DFT code", "known_error": "In our tests on 61 crystals, our DFT code and VASP agreed within 0.05 eV on a centre and 1 point on a share nine times in ten, but another choice of orbitals often changes a share by 10 to 60% of itself, and typically moves a centre by 0.1 eV, or by 0.3 for an early metal's d and 0.7 for a metal's p."}, "notes": ["Our DFT code projects the states on free atoms' orbitals, made orthogonal by Löwdin's method, and our own script averages over energy, so counts and shares are approximate.", "A shell's centre is the mean energy of the middle 80% of its filled states, over all its element's atoms, and its marks are the means around their 10% and 90% points. Its count includes its share of the bonds, so a formally empty shell has one too.", "Energies are from the Fermi level, and states are counted down to −17 eV. A shell may have gaps between its marks, so its centre is a mean and needn't be a level. Weight in a distant band can pull a mark far out, and the centre too.", "Densities of states are of both spins, and are converged to about 5%, except beside narrow peaks and in dips. Those at the Fermi level are averaged over about 0.1 eV, so beside a steep edge they take in its tail.", "The rest of the states lies in shells that aren't named, such as most elements' outer s, or in no orbital, as between the atoms. Most metals' empty p shells aren't projected on, so their neighbours' counts and shares take in part of that weight."], "caution": "The crystal's structure or ground state is in some doubt; see the notes after the results.", "values": {"filled_shells": {"Ti 3d": {"electrons_per_atom": 2.9, "centre_eV": -1.64, "lower_mark_eV": -5.5, "upper_mark_eV": -0.3}, "Ga 4s": {"electrons_per_atom": 1.2, "centre_eV": -6.54, "lower_mark_eV": -8.3, "upper_mark_eV": -3.8}, "Ga 4p": {"electrons_per_atom": 2.6, "centre_eV": -2.24, "lower_mark_eV": -5.8, "upper_mark_eV": -0.8}, "S 3p": {"electrons_per_atom": 4.4, "centre_eV": -5.91, "lower_mark_eV": -8.1, "upper_mark_eV": -3.0}}, "states_at_the_fermi_level_per_eV_per_atom": 0.57, "mean_states_per_eV_per_atom_in_ranges_from_the_fermi_level": {"−1.5 to 0 eV": 0.85, "−0.3 to 0 eV": 0.62, "0 to 0.3 eV": 0.68, "0 to 1.5 eV": 0.78}, "shares_at_the_fermi_level_percent": {"Ti 3d": 86, "Ga 4p": 8, "S 3p": 2, "the rest": 4}, "states_at_the_fermi_level_per_eV_per_atom_of_its_element": {"Ti 3d": 0.89, "Ga 4s": 0.005, "Ga 4p": 0.14, "S 3p": 0.077}}, "structure": {"cell": {"a": 7.682, "c": 5.558}, "sites": [["Ti", "4d", "1/3", "2/3", 0], ["Ti", "6g", 0.2536, 0, 0.25], ["Ga", "6g", 0.5994, 0, 0.25], ["S", "2b", 0, 0, 0]], "relaxed_in": "r²SCAN", "starting_structure": "a guess, made by putting other elements into another crystal's structure, and relaxing or resizing it with learned potentials"}, "ground_state": {"method": "r²SCAN", "program": "our DFT code", "energy_above_hull_meV_per_atom": 8, "magnetic_order": "antiferromagnetic"}, "notes_on_the_results": {"notes": ["Within 1.5 eV of the Fermi level the density of states, per eV and atom and averaged over about 0.1 eV, is highest (1.48) at the upper end of that range. Within 1.5 eV of the Fermi level it is lowest (0.55) at −0.05 eV.", "The remaining notes are on the crystal's structure and ground state.", "DFT often gives a metal weak moments that the real one lacks, so this one's may not be real."]}, "run_times": {"this_property": ["Our DFT code, r²SCAN single point with density of states (36 atoms, 105 k-points, 540-point k-mesh for the density of states, spin-polarised): 4.9 min on 16 vCPUs (AMD EPYC)."]}}